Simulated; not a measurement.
{"formula": "GaNb3(PO4)6", "space_group": "R3", "property": "phonon spectrum", "method": {"name": "harmonic phonons by finite displacements in r²SCAN", "program": "The DFT code for the forces and phonopy 4.13 for the interpolation, with our own scripts for the force constants and sums", "known_error": "In our tests of r²SCAN on insulators without moments, the highest optical frequency at Γ, without any longitudinal shift, was typically 1.3% from the measured one (91 crystals) and the entropy at 298 K 1.2% (62), with nine in ten within about 6 and 4%, but one soft polar mode was 30% too low."}, "notes": ["The force constants are from frozen waves at 4 distinct wavevectors, on a superlattice that is at least 17 Å across.", "The LO–TO splitting is from Born charges and ε∞ found by perturbation theory with r²SCAN.", "The optical frequencies at Γ are without the shift of the longitudinal modes.", "The sums over the modes are given whether or not the crystal survives to each temperature, and leave out anharmonicity and thermal expansion.", "An instability between the calculated wavevectors could be missed, as could a weak one to a uniform strain.", "The Debye temperature is that of a Debye spectrum with the same mean frequency, and can lie far from the usual one, which rests on the sound waves.", "The dispersion's lines are in the reciprocal axes of the conventional cell, and run from Γ up to the wave that doubles the primitive cell. A point with * is interpolated, which is least sure for the lowest branches, and can make a real mode imaginary. At ζ = 0 the longitudinal modes have their shift for that direction. Only the lowest and the highest modes are listed, and … stands for the rest.", "Wavevectors q are in the reciprocal axes of the conventional cell.", "The remaining notes are on the crystal's structure and ground state.", "In a wide-gap oxide of Ti, V, Nb, Ta, Mo or W, the gap in r²SCAN is typically 0 to 15% below the measured edge of absorption, by our tests."], "structure": {"cell": {"a": 8.607, "c": 22.185}, "sites": [["Ga", "3a", 0, 0, 0.0011], ["Nb", "3a", 0, 0, 0.2181], ["Nb", "3a", 0, 0, 0.4997], ["Nb", "3a", 0, 0, 0.7156], ["P", "9b", 0.0045, 0.726, 0.1054], ["P", "9b", 0.0101, 0.2917, 0.6089], ["O", "9b", 0.0127, 0.1936, 0.2665], ["O", "9b", 0.0191, 0.1938, 0.552], ["O", "9b", 0.0463, 0.8364, 0.7629], ["O", "9b", 0.0541, 0.8468, 0.052], ["O", "9b", 0.1551, 0.682, 0.117], ["O", "9b", 0.1614, 0.6882, 0.8304], ["O", "9b", 0.1718, 0.465, 0.3292], ["O", "9b", 0.182, 0.4631, 0.6169]], "relaxed_in": "r²SCAN", "starting_structure": "a guess, made by putting other elements into another crystal's structure, and relaxing or resizing it with learned potentials"}, "values": {"has_imaginary_modes": false, "highest_frequency_cm-1": 1307, "optical_frequencies_at_gamma_cm-1": [50, 50, 80, 116, 116, 126, 132, 132, 146, 146, 148, 157, 165, 165, 166, 172, 179, 179, 192, 209, 209, 217, 229, 229, 252, 255, 255, 268, 269, 269, 281, 289, 289, 293, 293, 306, 309, 309, 315, 328, 328, 336, 363, 363, 374, 374, 374, 411, 411, 417, 417, 419, 438, 441, 441, 448, 451, 537, 537, 554, 559, 559, 564, 572, 572, 584, 598, 598, 602, 627, 633, 633, 659, 659, 666, 913, 913, 920, 920, 926, 940, 951, 951, 957, 957, 1060, 1060, 1065, 1068, 1068, 1114, 1159, 1159, 1191, 1194, 1194, 1205, 1207, 1304], "highest_longitudinal_frequency_at_gamma_cm-1": 1307, "frequencies_at_zone_boundary_cm-1": {"q = (1/2, 0, 1/2)": [38, 43, 64, 69, 77, 93, 97, 106, 116, 117, 124, 126, 141, 146, 158, 170, 173, 178, 184, 192, 200, 203, 209, 217, 221, 227, 229, 237, 239, 244, 253, 260, 263, 269, 273, 290, 298, 302, 314, 318, 319, 325, 331, 338, 349, 362, 365, 375, 394, 398, 407, 409, 421, 425, 427, 430, 437, 438, 448, 452, 541, 545, 553, 559, 565, 572, 577, 581, 587, 591, 592, 599, 638, 642, 642, 645, 656, 662, 913, 915, 919, 925, 938, 945, 948, 955, 958, 1047, 1056, 1061, 1069, 1072, 1090, 1133, 1147, 1158, 1176, 1188, 1217, 1222, 1251, 1302], "q = (0, 1/2, 1)": [64, 65, 73, 76, 82, 84, 99, 104, 110, 115, 116, 119, 122, 127, 137, 151, 156, 160, 172, 187, 199, 209, 213, 226, 232, 238, 242, 245, 252, 254, 264, 268, 275, 279, 282, 291, 292, 300, 307, 317, 321, 326, 328, 338, 340, 354, 370, 372, 391, 393, 398, 404, 416, 422, 428, 431, 437, 440, 448, 450, 539, 546, 555, 559, 567, 568, 572, 578, 584, 595, 597, 601, 633, 637, 648, 652, 656, 659, 913, 913, 916, 923, 939, 947, 952, 954, 957, 1039, 1060, 1067, 1069, 1073, 1085, 1129, 1144, 1157, 1175, 1192, 1225, 1229, 1236, 1303], "q = (0, 0, 3/2)": [66, 73, 75, 75, 88, 88, 100, 100, 114, 114, 122, 137, 144, 144, 156, 156, 161, 174, 192, 192, 193, 199, 214, 217, 217, 224, 233, 233, 245, 245, 258, 258, 270, 270, 272, 295, 306, 306, 309, 317, 318, 318, 330, 330, 342, 342, 388, 393, 393, 396, 396, 414, 425, 425, 432, 432, 433, 438, 443, 460, 550, 550, 553, 557, 557, 566, 581, 581, 588, 588, 591, 595, 643, 643, 650, 652, 652, 656, 914, 914, 917, 917, 938, 950, 950, 957, 957, 1031, 1058, 1058, 1070, 1070, 1093, 1131, 1160, 1160, 1180, 1193, 1193, 1224, 1255, 1305]}, "dispersion_cm-1": {"(ζ, 0, 0)": {"ζ = 0": [0, 0, 0, 50, 50, 80, 116, 116, 126, 132, 132, 146, 146, 148, 157, 165, 166, 166, 172, "…", 1194, 1205, 1207, 1254, 1304], "ζ = 3/4*": [48, 59, 67, 71, 79, 85, 99, 102, 119, 123, 125, 130, 136, 147, 149, "…", 1189, 1212, 1226, 1249, 1304], "ζ = 3/2": [64, 65, 73, 76, 82, 84, 99, 104, 110, 115, 116, 119, 122, 127, 137, "…", 1192, 1225, 1229, 1236, 1303]}, "(ζ, ζ, 0)": {"ζ = 0": [0, 0, 0, 50, 50, 80, 116, 116, 126, 132, 132, 146, 146, 148, 157, 165, 166, 166, 172, "…", 1194, 1205, 1207, 1254, 1304], "ζ = 1/3*": [44, 50, 70, 72, 79, 81, 90, 102, 107, 121, 122, 127, 131, 145, 153, "…", 1191, 1220, 1231, 1242, 1303], "ζ = 1/2": [64, 65, 73, 76, 82, 84, 99, 104, 110, 115, 116, 119, 122, 127, 137, "…", 1192, 1225, 1229, 1236, 1303]}, "(0, 0, ζ)": {"ζ = 0": [0, 0, 0, 50, 50, 81, 116, 116, 126, 132, 132, 146, 146, 148, 158, 165, 165, 167, 174, 179, 179, 192, 209, 209, "…", 1194, 1194, 1203, 1205, 1253, 1307], "ζ = 3/4*": [39, 43, 44, 70, 72, 80, 103, 107, 128, 131, 135, 137, 141, 143, 152, "…", 1193, 1194, 1217, 1254, 1306], "ζ = 3/2": [66, 73, 75, 75, 88, 88, 100, 100, 114, 114, 122, 137, 144, 144, 156, 156, 161, 174, 192, 192, 193, 199, "…", 1180, 1193, 1193, 1224, 1255, 1305]}}, "density_of_states": {"bin_width_cm-1": 100, "percent_of_modes": [7, 14, 16, 13, 10, 11, 6, 0, 0, 9, 6, 5, 3, 1]}, "mean_frequency_cm-1": 507, "mean_frequency_by_element_cm-1": {"Ga": 228, "Nb": 273, "P": 649, "O": 512}, "debye_temperature_of_the_mean_frequency_K": 972, "widest_gap_cm-1": 243, "branch_groups": [{"branches": 60, "range_cm-1": [0, 460], "kinetic_energy_percent": {"O": 74, "Nb": 13}}, {"branches": 12, "range_cm-1": [536, 603], "kinetic_energy_percent": {"O": 54, "P": 40}}, {"branches": 6, "range_cm-1": [627, 667], "kinetic_energy_percent": {"O": 59, "P": 35}}, {"branches": 4, "range_cm-1": [910, 927], "kinetic_energy_percent": {"O": 67, "P": 33}}, {"branches": 5, "range_cm-1": [938, 959], "kinetic_energy_percent": {"O": 67, "P": 33}}, {"branches": 1, "range_cm-1": [1031, 1047], "kinetic_energy_percent": {"O": 80, "P": 19}}, {"branches": 4, "range_cm-1": [1056, 1074], "kinetic_energy_percent": {"O": 92}}, {"branches": 1, "range_cm-1": [1085, 1102], "kinetic_energy_percent": {"O": 95}}, {"branches": 1, "range_cm-1": [1114, 1135], "kinetic_energy_percent": {"O": 86, "P": 14}}, {"branches": 7, "range_cm-1": [1141, 1255], "kinetic_energy_percent": {"O": 68, "P": 32}}, {"branches": 1, "range_cm-1": [1302, 1307], "kinetic_energy_percent": {"O": 64, "P": 36}}], "zero_point_energy_meV_per_atom": 94.2, "vibrational_free_energy_meV_per_atom": {"50 K": 94, "100 K": 93, "200 K": 85, "298 K": 72, "600 K": 0, "1000 K": -147}, "vibrational_entropy_J_per_K_mol_atoms": {"50 K": 1.2, "100 K": 4.0, "200 K": 10.4, "298 K": 16.0, "600 K": 29.2, "1000 K": 40.7}, "isochoric_heat_capacity_J_per_K_mol_atoms": {"50 K": 2.4, "100 K": 6.3, "200 K": 12.3, "298 K": 16.0, "600 K": 21.4, "1000 K": 23.4}, "isochoric_specific_heat_at_298_K_J_per_g_K": 0.591, "mean_on_site_force_constant_N_per_m": {"Ga": 274, "Nb": 574, "P": 999, "O": 365}, "rms_displacement_along_one_axis_at_298_K_Å": {"Ga": 0.074, "Nb": 0.065, "P": 0.073, "O": 0.114}, "rms_displacement_along_one_axis_at_0_K_Å": {"Ga": 0.038, "Nb": 0.032, "P": 0.04, "O": 0.062}, "rms_displacement_by_axis_at_298_K_Å": {"Ga": {"c": 0.077, "perpendicular to c": 0.072}, "Nb": {"c": 0.067, "perpendicular to c": 0.063}, "P": {"c": 0.078, "perpendicular to c": 0.071}, "O": {"c": 0.117, "perpendicular to c": 0.113}}}, "ground_state": {"method": "r²SCAN", "program": "dft", "energy_above_hull_meV_per_atom": 0, "magnetic_order": "none"}, "notes_on_the_results": {"notes": ["The zone's boundary is listed only where a wave doubles the cell. The softest mode there has 75% of its kinetic energy on O and 15% on P. O moves furthest."]}, "run_times": {"this_property": ["r²SCAN single point, 307 runs: from 17 s (34 atoms, 4×4×4 k-mesh) to 2.5 min (68 atoms, 32 k-points) on 16 vCPUs, summing to 5.5 h.", "r²SCAN DFPT permittivity and Born charges with their ground state (34 atoms, 25 k-points, further k-points of its own for the field's response): 36 s on 16 vCPUs (Intel Xeon).", "phonopy, phonon spectrum and thermal properties from given force constants (34 atoms): 15 s on 4 vCPUs (AMD EPYC).", "phonopy, phonon density of states from given force constants (34 atoms): 8 s on 4 vCPUs (AMD EPYC).", "phonopy, phonon dispersion from given force constants (34 atoms): 3 s on 4 vCPUs (AMD EPYC).", "Together these used 88 vCPU-hours."]}}